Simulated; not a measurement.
{"formula": "BaCrO4", "space_group": "P2_1/c", "property": "orbital make-up of the electronic states", "method": {"name": "r²SCAN, with Löwdin's projections of the states", "program": "our DFT code", "known_error": "In our tests on 61 crystals, our DFT code and VASP agreed within 0.05 eV on a centre and 1 point on a share nine times in ten, but another choice of orbitals often changes a share by 10 to 60% of itself, and typically moves a centre by 0.1 eV, or by 0.3 for an early metal's d and 0.7 for a metal's p."}, "notes": ["Our DFT code projects the states on free atoms' orbitals, made orthogonal by Löwdin's method, and our own script averages over energy, so counts and shares are approximate.", "A shell's centre is the mean energy of the middle 80% of its filled states, over all its element's atoms, and its marks are the means around their 10% and 90% points. Its count includes its share of the bonds, so a formally empty shell has one too.", "What a shell has below the lowest energy that is counted, as in the 2s bands of N, O and F, is left out, so its count can be short.", "Energies are from the valence-band top, and states are counted down to −12 eV, or −17 for Ba 5p. A shell may have gaps between its marks, so its centre is a mean and needn't be a level. Weight in a distant band can pull a mark far out, and the centre too.", "The shares of the highest filled and the lowest empty state are means over any states that are degenerate with them. Those within 0.3 eV can differ, since a flatter band nearby can outweigh that state.", "The rest of the states lies in shells that aren't named, such as most elements' outer s, or in no orbital, as between the atoms. Most metals' empty p shells aren't projected on, so their neighbours' counts and shares take in part of that weight.", "The empty d shell of Ba is projected on for the shares, and not for the counts.", "The d shell of Ba is wide enough to take in part of the neighbours' states, so its weight in the filled states can be too high.", "These states are calculated without spin–orbit coupling, which would split Ba 5p.", "The remaining notes are on the crystal's structure and ground state.", "In a chromate or an alkali metal's vanadate, the gap in r²SCAN can be too wide, as four were by 15 to 23% in our tests."], "structure": {"cell": {"a": 7.006, "b": 7.715, "c": 9.024, "beta": 127.08}, "sites": [["Ba", "4e", 0.1723, 0.1623, 0.2752], ["Cr", "4e", 0.3039, 0.6704, 0.1935], ["O", "4e", 0.1102, 0.669, 0.6216], ["O", "4e", 0.2112, 0.5128, 0.2573], ["O", "4e", 0.3131, 0.6122, 0.0233], ["O", "4e", 0.4251, 0.2298, 0.1353]], "relaxed_in": "r²SCAN", "starting_structure": "a guess, made by putting other elements into another crystal's structure, and relaxing or resizing it with learned potentials"}, "values": {"filled_shells": {"Ba 5p": {"electrons_per_atom": 5.9, "centre_eV": -9.7, "lower_mark_eV": -9.8, "upper_mark_eV": -8.7}, "Cr 3d": {"electrons_per_atom": 3.9, "centre_eV": -3.37, "lower_mark_eV": -3.8, "upper_mark_eV": -2.9}, "O 2p": {"electrons_per_atom": 4.8, "centre_eV": -1.81, "lower_mark_eV": -3.6, "upper_mark_eV": -0.3}}, "shares_within_0.3_eV_of_the_valence_band_top_percent": {"O 2p": 97, "Ba 5d": 1, "the rest": 1}, "shares_within_0.3_eV_of_the_conduction_band_bottom_percent": {"Cr 3d": 54, "O 2p": 37, "Ba 5d": 4, "the rest": 5}, "shares_of_the_highest_filled_state_percent": {"O 2p": 98, "the rest": 1}, "shares_of_the_lowest_empty_state_percent": {"Cr 3d": 56, "O 2p": 33, "Ba 5d": 7, "the rest": 4}}, "ground_state": {"method": "r²SCAN", "program": "our DFT code", "energy_above_hull_meV_per_atom": 0, "magnetic_order": "none"}, "notes_on_the_results": {"notes": ["The highest energy at which Ba 5p holds most of the states is −9.51 eV, and the next band begins 5.55 eV above that."]}, "run_times": {"this_property": ["Our DFT code, r²SCAN single point with density of states, 2 runs (24 atoms, 4×4×4 k-mesh, 448-point k-mesh for the density of states): 66 to 68 s each on 16 vCPUs (AMD EPYC).", "Of these, the runs added for the analysis of the shells (methods run: r²SCAN) used 18 vCPU-minutes.", "Of these, the runs added for the analysis of the band edges (methods run: r²SCAN) used 18 vCPU-minutes.", "A calculation may also rest on runs that weren't added for it."]}}